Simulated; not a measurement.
{"material": "A monolayer of NbOCl₂, of NbOI₂'s type, with 180° walls", "series": ["180° walls in a monolayer of NbOCl₂: the strain along x (with y held) changes", "180° walls in monolayers of NbOI₂'s type, with X and Cl: the element X changes", "180° walls in monolayers of NbOI₂'s type, with Nb and X: the element X changes"], "method": "Plane-wave PAW DFT in VASP, with static nuclei and no spin or spin–orbit coupling, for a free-standing layer. The layer's type of structure is assumed, and it may never have been made in that form. Stripes of the two polarities, with two uncharged walls along the first lattice vector, are relaxed in r²SCAN+rVV10, PBEsol and LDA, each on its own uniform layer's lattice, at 500 eV and 7×2 k-points in the wider cell. The starts aren't shaken, so a wall may be at a minimum or at the top of its barrier to motion, and no reconstruction was searched for. The FFT grids are set by hand, so that compared runs share them, and VASP warns wherever one is under its accurate size.", "definitions": "The layer has metal–oxygen chains along x, which halogens bridge along y, in a rectangular cell of 8 atoms. Its polar shift is the metals' along x, from midway between their oxygens. The pairing is the difference between the long and short metal–metal distances along y. A wall's energy is half the stripes' over the uniform layer's in the same cell, per length, and is negative if stripes are preferred. It's a lone wall's only where the stripes reach nearly the whole uniform shift. Its width is twice the uniform shift over the steepest gradient between rows, and so can't be much under their spacing.", "known_errors": ["These walls weren't checked against measurements. Their energy follows the depth of the polar well, which differs widely between the methods."], "walls that start within a pair of chains, in a period of 2 cells": {"energy_of_a_wall_meV_per_A": {"r²SCAN+rVV10": 1.03, "PBEsol": 0.92, "LDA": 0.36}, "share_of_the_uniform_shift_that_the_stripes_reach": {"r²SCAN+rVV10": 0.96, "PBEsol": 0.97, "LDA": 0.86}, "r²SCAN+rVV10": {"distance_between_walls_A": 6.7, "polar_shift_of_each_row_A": [-0.112, 0.112, 0.112, -0.112], "polar_shift_with_no_walls_A": 0.116}}, "walls that start within a pair of chains, in a period of 4 cells": {"energy_of_a_wall_meV_per_A": {"r²SCAN+rVV10": 1.05, "PBEsol": 0.9, "LDA": 0.35}, "width_A": {"r²SCAN+rVV10": 3.0, "PBEsol": 3.0, "LDA": 3.4}, "share_of_the_uniform_shift_that_the_stripes_reach": {"r²SCAN+rVV10": 1.0, "PBEsol": 1.0, "LDA": 0.98}, "r²SCAN+rVV10": {"distance_between_walls_A": 13.4, "polar_shift_of_each_row_A": [-0.112, 0.112, 0.116, 0.116, 0.112, -0.112, -0.116, -0.116], "polar_shift_with_no_walls_A": 0.116}}, "walls that start between two pairs of chains, in a period of 2 cells": {"energy_of_a_wall_meV_per_A": {"r²SCAN+rVV10": 0.08, "PBEsol": 0.33, "LDA": 0.1}, "share_of_the_uniform_shift_that_the_stripes_reach": {"r²SCAN+rVV10": 1.0, "PBEsol": 0.99, "LDA": 0.92}, "r²SCAN+rVV10": {"distance_between_walls_A": 6.7, "polar_shift_of_each_row_A": [-0.116, -0.116, 0.116, 0.116], "polar_shift_with_no_walls_A": 0.116}}, "walls that start between two pairs of chains, in a period of 4 cells": {"energy_of_a_wall_meV_per_A": {"r²SCAN+rVV10": 0.09, "PBEsol": 0.33, "LDA": 0.1}, "width_A": {"r²SCAN+rVV10": 3.8, "PBEsol": 3.8, "LDA": 4.0}, "share_of_the_uniform_shift_that_the_stripes_reach": {"r²SCAN+rVV10": 1.0, "PBEsol": 1.0, "LDA": 1.0}, "r²SCAN+rVV10": {"distance_between_walls_A": 13.4, "polar_shift_of_each_row_A": [-0.116, -0.116, 0.116, 0.116, 0.116, 0.116, -0.116, -0.116], "polar_shift_with_no_walls_A": 0.116}}, "lower_wall_in_the_wider_stripes": {"r²SCAN+rVV10": "between two pairs of chains", "PBEsol": "between two pairs of chains", "LDA": "between two pairs of chains"}, "methods_agree_on_its_energy's_sign": "too small to tell in some", "r²SCAN+rVV10_structure_of_the_wider_stripes_with_walls_between_two_pairs_of_chains": {"cell_A": [[3.8656, 0.0, 0.0], [0.0, 26.7207, 0.0], [0.0, 0.0, 18.0]], "fractional_positions": {"Nb": "0.9708 0.9452 0.5000; 0.9717 0.0548 0.5000; 0.0537 0.1952 0.5000; 0.0547 0.3048 0.5000; 0.0547 0.4452 0.5000; 0.0537 0.5548 0.5000; 0.9717 0.6952 0.5000; 0.9708 0.8048 0.5000", "O": "0.5008 0.9431 0.5000; 0.5017 0.0570 0.5000; 0.5238 0.1930 0.5000; 0.5246 0.3069 0.5000; 0.5246 0.4431 0.5000; 0.5238 0.5570 0.5000; 0.5017 0.6930 0.5000; 0.5008 0.8069 0.5000", "Cl": "0.0055 0.0000 0.6084; 0.0055 0.0000 0.3916; 0.0127 0.1250 0.5935; 0.0127 0.1250 0.4065; 0.0200 0.2500 0.6084; 0.0200 0.2500 0.3916; 0.0137 0.3750 0.5935; 0.0137 0.3750 0.4065; 0.0200 0.5000 0.6084; 0.0200 0.5000 0.3916; 0.0127 0.6250 0.5935; 0.0127 0.6250 0.4065; 0.0055 0.7500 0.6084; 0.0055 0.7500 0.3916; 0.0117 0.8750 0.5935; 0.0117 0.8750 0.4065"}}, "run_times": ["r²SCAN+rVV10 relaxation in VASP, 6 runs (8 to 16 atoms): 391 to 1,454 s each on 16 vCPUs (AMD EPYC, Intel Xeon).", "r²SCAN+rVV10 relaxation in VASP, 5 runs (8 to 32 atoms): 233 to 2,883 s each on 32 vCPUs (AMD EPYC, Intel Xeon).", "PBEsol relaxation in VASP, 6 runs (8 to 16 atoms): 272 to 1,274 s each on 16 vCPUs (AMD EPYC, Intel Xeon).", "PBEsol relaxation in VASP, 3 runs (32 atoms): 733 to 2,203 s each on 32 vCPUs (AMD EPYC, Intel Xeon).", "LDA relaxation in VASP, 6 runs (8 to 16 atoms): 208 to 1,663 s each on 16 vCPUs (AMD EPYC, Intel Xeon).", "LDA relaxation in VASP, 3 runs (32 atoms): 497 to 1,167 s each on 32 vCPUs (AMD EPYC, Intel Xeon)."]}